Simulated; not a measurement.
{"reaction": "RhCl(CO)2 + AlH(CH3)2 → RhH(CO)2 + Al(CH3)2Cl", "what": "Exchange of ligands in the gas: Cl on Rh changes places with H on the Al of AlH(CH3)2.", "about": "One reaction of two uncharged molecules in the gas. The first is a precursor for atomic layer or chemical vapour deposition, a fragment of one or the product of its earlier exchanges, and the other a co-reactant, etchant, by-product or radical that it may meet. Such reactions run where doses overlap, and are only analogues of those on a surface. The reaction was listed by rule, so the same pair may react faster in another way, and its molecules may never have been made. Each is taken as a monomer, though some, such as BH3 and many of Al's, dimerise. Formulas show which atoms are joined, and no multiple bonds.", "method": {"program": "PySCF 2.15.1, in Gaussian basis sets with density fitting. Elements beyond Kr have scalar-relativistic core potentials, and lighter ones no relativity.", "search": "The learned potential OrbMol-v2 searched each molecule's shapes, conformers and spins. It sought the path from random guesses with the bonds half made, and by drawing the free molecules together, and followed each saddle down on both sides. Isomers of one complex are taken to interconvert freely.", "structures": "The lowest few forms of each molecule and the lowest path's saddles were relaxed in ωB97X-D3(BJ), in def2-TZVP with def2-SVP on C and H. So were that path's intermediates, and the reactants' complex and the deepest one where the potential binds them by over 34 kJ/mol, in one whole spin. That functional also gave the harmonic vibrations (by finite differences), the dipoles, the Mayer bond orders and the Hirshfeld charges, whose free atoms are spherical, spin-restricted Hartree–Fock ones.", "energies": "Single points on those structures in def2-TZVPD, with no counterpoise correction. ωB97M-V is the main method, and each molecule has the spin that is lowest in it. Open shells are unrestricted, and so is a singlet saddle, pair's complex or molecule with a partly filled d shell, where ωB97X-D3(BJ) finds that lower. Those states were tested for stability only in that functional, from which the others start. The d⁰ molecules of Cr, Ru and Os were tested too, unless a doubt says otherwise, but are taken as open shells only where all four functionals prefer that by 8 kJ/mol or more, since exact exchange favours it. Other singlet molecules are restricted and untested. r²SCAN has no exact exchange, and usually puts barriers too low. Spin–orbit coupling is left out, but for the levels of free O, OH and halogen atoms, which are from separate first-order PBE0 runs in our DFT code.", "CCSD(T)": "On restricted Hartree–Fock orbitals with a frozen core, in def2-TZVPP, plus MP2's change on going to def2-QZVPP. It isn't extrapolated to a complete basis. Transition metals' outer s and p shells, and the d shells of Ga to Br and In to I, are correlated in these valence bases with no counterpoise correction, which overbinds their saddles and complexes (by up to 26 kJ/mol, or 39%, in a few tests in MP2).", "thermal_terms": "Ideal gases at 1 bar, of rigid rotors with unscaled harmonic vibrations, each in one conformer. The entropy of modes under about 100 cm⁻¹ is damped by Grimme's formula. All the methods share these terms.", "rates": "Transition-state theory from the free reactants over each saddle, with Eckart's tunnelling. That is in series with their meeting, as hard spheres 5 Å across, and with the products' parting, by detailed balance with such a meeting (or for a single product, with its falling apart at kT/h). They're forward rates, in the limit of high pressure, with any complex in a steady state. An error of 10 kJ/mol changes one eightfold at 300 °C. The shared entropies' error can be tenfold too, and isn't in the spread."}, "known_errors": ["Against measurements on small molecules, ωB97M-V missed three of our five marks. Its reaction enthalpies are off by 7 kJ/mol on average (8%) in 27 cases with no transition metal, which passed, and by 20 (24%) in 14 with one, which missed. Its 16 rates of abstraction are off threefold on average, which passed. Its 12 other rates are off twentyfold, and their changes between like cases by 106%, which missed. The worst are its only two of transition metals: Ti(NMe2)4 with NH3 is ten million times too slow, for no known reason, and Fe(CO)4 with H2, which changes spin, 20,000 times too fast. Its 20 activation energies are off by 7 kJ/mol (42%), which missed. In that order CCSD(T), which lacks that Ti case, is off by 6%, 16%, elevenfold, eightfold and 21%. Four more cases have no calculated rate. Nearly all the rates are of silanes and germanes, and none is of Mo, W, Ru, Rh or Ir, nor of an exchange between centres, a silylation, an addition to an oxo or a transfer of O.", "In 47 random cases with a rate, most of them small, a separate search from other random starts gave one over ten times higher in 1 (2%), by 300,000 times, and over ten times lower in 2.", "DFT refines only the potential's lowest saddle for a stage, unless that fails. "], "molecules": {"RhCl(CO)2": {"spin": "singlet", "reacting_bonds": ["Rh–Cl 2.24 Å, order 0.84"], "charges_e": ["Rh +0.27"], "dipole_D": 3.4, "symmetry_number": 1}, "AlH(CH3)2": {"spin": "singlet", "reacting_bonds": ["Al–H 1.59 Å, order 0.94"], "charges_e": ["Al +0.55"], "dipole_D": 0.75, "symmetry_number": 2}, "RhH(CO)2": {"spin": "singlet", "reacting_bonds": ["Rh–H 1.52 Å, order 0.92"], "charges_e": ["Rh +0.08"], "dipole_D": 1.56, "symmetry_number": 1}, "Al(CH3)2Cl": {"spin": "singlet", "reacting_bonds": ["Al–Cl 2.11 Å, order 1.14"], "charges_e": ["Al +0.58"], "dipole_D": 2.18, "symmetry_number": 2}}, "reaction_enthalpy_at_298_K_kJ_mol": {"ωB97M-V": -92.0, "PW6B95-D3(BJ)": -88.7, "PBE0-D3(BJ)": -86.4, "r²SCAN-D4": -80.2, "CCSD(T)": -88.6, "range": "11.8 kJ/mol, 14% of their mean size", "signs": "agree"}, "of_which_zero_point_kJ_mol": 0.9, "reaction_entropy_at_298_K_J_mol_K": 8.4, "ωB97M-V_reaction_free_energy_at_1_bar_kJ_mol": {"100 °C": -95.2, "200 °C": -96.2, "300 °C": -97.2, "400 °C": -98.3}, "paths": [{"whole_spin": "singlet", "tries": 64, "path": "The lowest found. A lower one may exist.", "stages": [{"no_barrier": "On the potential the free reactants can fall together into an intermediate with both the old and the new bonds with no barrier. ωB97X-D3(BJ) single points at 24 places on that approach, from +3 to -277 kJ/mol over those molecules in their lowest spins, show none over 4 kJ/mol, though one between two of them wouldn't show, and that functional and basis tend to bind more than ωB97M-V does."}, {"saddle_between": "an intermediate with both the old and the new bonds and the products' complex, by descents in DFT", "imaginary_mode_cm-1": "93i", "enthalpy_over_the_free_reactants_at_298_K_kJ_mol": {"ωB97M-V": -198.0, "PW6B95-D3(BJ)": -197.5, "PBE0-D3(BJ)": -196.0, "r²SCAN-D4": -196.9, "CCSD(T)": -196.4, "range": "2.0 kJ/mol, 1% of their mean size", "signs": "agree"}, "of_which_zero_point_kJ_mol": 9.5, "entropy_at_298_K_J_mol_K": -198.4, "parting": ["Rh–Cl 2.72 Å, order 0.28", "Al–H 1.85 Å, order 0.34"], "forming": ["Rh–H 1.67 Å, order 0.51", "Al–Cl 2.18 Å, order 0.87"], "other_bonds_between_the_two": ["Rh–Al 2.50 Å, order 0.30", "Rh–C 2.59 Å, order 0.21"], "charge_on_the_first_reactants_atoms_e": -0.02, "structure_Å": "Rh 0.00 0.00 0.00; C -1.55 0.40 -0.91; O -2.53 0.64 -1.45; C 1.14 0.67 -1.40; O 1.82 1.04 -2.23; Cl 1.28 -2.32 0.62; Al 0.33 -1.15 2.19; C -0.38 -2.03 3.76; H -1.01 -1.36 4.36; H 0.43 -2.40 4.41; H -1.00 -2.91 3.48; C 1.31 0.58 2.16; H 2.37 0.34 2.37; H 1.34 1.27 1.29; H 0.90 1.19 2.98; H -1.08 -0.58 1.14"}], "lowest_complexes_found": [{"what": "an intermediate with both the old and the new bonds", "enthalpy_over_the_free_reactants_at_298_K_kJ_mol": {"ωB97M-V": -247.1, "PW6B95-D3(BJ)": -244.1, "PBE0-D3(BJ)": -245.7, "r²SCAN-D4": -243.0, "range": "4.1 kJ/mol, 2% of their mean size", "signs": "agree"}, "entropy_at_298_K_J_mol_K": -181.7, "parting": ["Rh–Cl 2.39 Å, order 0.47", "Al–H 1.78 Å, order 0.37"], "forming": ["Rh–H 1.68 Å, order 0.52", "Al–Cl 2.26 Å, order 0.68"], "other_bonds_between_the_two": ["Rh–Al 2.75 Å, order 0.21"], "charge_on_the_first_reactants_atoms_e": 0.05}, {"what": "the reactants' complex", "enthalpy_over_the_free_reactants_at_298_K_kJ_mol": {"ωB97M-V": -168.7, "PW6B95-D3(BJ)": -169.0, "PBE0-D3(BJ)": -167.1, "r²SCAN-D4": -166.7, "range": "2.3 kJ/mol, 1% of their mean size", "signs": "agree"}, "entropy_at_298_K_J_mol_K": -188.9, "parting": ["Rh–Cl 2.40 Å, order 0.49", "Al–H 1.59 Å, order 0.90"], "forming": ["Rh–H 3.03 Å, order 0.04", "Al–Cl 2.28 Å, order 0.65"], "other_bonds_between_the_two": ["Rh–Al 2.61 Å, order 0.26", "Rh–C 2.20 Å, order 0.53"], "charge_on_the_first_reactants_atoms_e": 0.1}]}], "rates": {"°C": [100, 200, 300, 400], "log10_rate_constant_cm3_per_molecule_and_s": {"ωB97M-V": [-9.5, -9.4, -9.4, -9.4], "PW6B95-D3(BJ)": [-9.5, -9.4, -9.4, -9.4], "PBE0-D3(BJ)": [-9.5, -9.4, -9.4, -9.4], "r²SCAN-D4": [-9.5, -9.4, -9.4, -9.4], "CCSD(T)": [-9.5, -9.4, -9.4, -9.4], "range": [0.0, 0.0, 0.0, 0.0]}, "ωB97M-V_log10_chance_per_collision": [0.0, 0.0, 0.0, 0.0], "ωB97M-V_limited_at_300_°C_by": "the reactants' meeting, so this is only a ceiling, and the need to line up can make the real rate far lower", "ωB97M-V_tunnelling_factor_at_the_highest_saddle": [1.0, 1.0, 1.0, 1.0]}, "doubts": ["Some of these results are doubtful; see the notes after them."], "notes_on_the_results": {"doubts": ["Its highest saddle lies below the free reactants in electronic energy, where transition-state theory overstates the rate.", "At 100 °C and 1 bar a complex's free energy in ωB97M-V is 84 kJ/mol under both the free reactants' and the products'. So once collisions have cooled it the pair can be held there, and the products may come far more slowly than this rate, which counts only free reactants."]}, "run_times": ["search over shapes, conformers and spins, with the learned potential OrbMol-v2, 4 runs (6 to 10 atoms): 15 to 28 s each on 4 vCPUs (AMD EPYC).", "ωB97X-D3(BJ) relaxations and vibrations, and single points in four functionals, in PySCF, 2 runs (6 atoms): 927 to 1,873 s each on 16 vCPUs (AMD EPYC).", "ωB97X-D3(BJ) relaxations and vibrations, and single points in four functionals, in PySCF, 2 runs (10 atoms): 106 to 141 s each on 4 vCPUs (AMD EPYC).", "search for a reaction's path, with the learned potential OrbMol-v2 (16 atoms): 506 s on 16 vCPUs (AMD EPYC).", "ωB97X-D3(BJ) single points along a path, in PySCF (16 atoms): 761 s on 8 vCPUs (AMD EPYC).", "ωB97X-D3(BJ) saddle search and vibrations, and single points in four functionals, in PySCF (16 atoms): 3,082 s on 8 vCPUs (AMD EPYC).", "ωB97X-D3(BJ) relaxation of a complex, its vibrations, and single points in four functionals, in PySCF, 2 runs (16 atoms): 1,229 to 1,350 s each on 8 vCPUs (AMD EPYC).", "CCSD(T) in a triple-zeta basis, and MP2 in that and a quadruple-zeta one, in PySCF (16 atoms): 5,655 s on 32 vCPUs (AMD EPYC).", "CCSD(T) in a triple-zeta basis, and MP2 in that and a quadruple-zeta one, in PySCF, 3 runs (6 to 10 atoms): 167 to 564 s each on 8 vCPUs (AMD EPYC).", "CCSD(T) in a triple-zeta basis, and MP2 in that and a quadruple-zeta one, in PySCF (10 atoms): 158 s on 4 vCPUs (AMD EPYC)."]}